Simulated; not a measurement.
{"title": "H dissolved in VC, between its sites and at its vacancies", "series": ["H in conducting carbides, at vacancies", "H in conducting carbides, between the sites", "Light impurities in VC, at C vacancies", "Light impurities in VC, at V vacancies", "Light impurities in VC, between the sites"], "method": "Plane-wave PAW DFT in VASP 6.6.1, in a neutral periodic cell of the ideal crystal, of fixed size, with no spin–orbit coupling. The supercells have no spin, though PBEsol tested the guest's main structures for a moment. The learned potentials PET-OMat-S 1.0 and PET-MAD-S 1.6 proposed structures and shaped the optimiser's steps, and give none of the values. r²SCAN relaxed them with quicker settings: a coarse 2×2×2 k-mesh, a smearing of 0.2 eV, a cutoff of 400 eV, and softer PAW datasets, some with fewer semicore shells. Those also gave the guest's force constants, by central differences with the host held still. Its final energies are single points at 500 eV, with the recommended or harder datasets, on a 5×5×5 mesh in the coarse mesh's density (Harris's energy), extrapolated from a smearing of 0.1 eV to none. For those each structure was given any symmetry that it had within 0.1 Å, and stretched to those datasets' lattice, which was relaxed at 800 eV. r²SCAN+rVV10, PBEsol and RPBE gave single points at those structures on the coarse mesh, stretched to each one's own lattice (for r²SCAN+rVV10 only to first order, by the pressure), and take r²SCAN's correction for the mesh and its force constants. Each relaxed its own gases and elements.", "search": "Each potential relaxed the guest from starts all over the crystal and within 2.8 Å of each vacancy, and shook the lowest forms. Forms with a neighbour of another element in the vacancy, and the guest at that neighbour's site, were also sought. r²SCAN screened the unlike low ones by single points, and relaxed the likeliest. A lower form can be missed, and the guest meets no other defect or guest. Twenty random cases were searched again, harder and from another seed but with the same potentials. They gave no lower interstitial, and one trap that was 0.04 eV lower. ", "definitions": "A solution energy is that of putting one guest atom in the crystal, in the lowest form found, and is positive where that costs energy. It's static unless it has the zero-point energies, of the guest and the gas alone. At a vacancy the guest may take the empty site or lie beside it, and the removed atom joins its own pure element (diamond; body-centred cubic V), so those energies are lower in a crystal that is poor in that element, and the sites are not for one equilibrium. A binding energy is that gained when an interstitial guest meets a vacancy that is already there. A solubility is the guests per host atom in equilibrium with 1 bar of each named gas, for an ideal gas and guests that don't meet. Above about −2 it only says how far the guest's activity must fall for the solution to be dilute, and any compound that the guest forms with the host would cap it. Values at a temperature count the guest's own harmonic vibrations and its equivalent places, but not the host's vibrations, expansion, melting or changes of phase, which can be worth a decade or two. A relaxation volume is the defect's swelling of the crystal at a fixed shape: the rise in the cell's pressure times its volume, over the bulk modulus for an even scaling of the perfect crystal. A free crystal's can differ much where the crystal is anisotropic or its atoms shift under pressure, and a small one even in sign. The strain energy is roughly what the even swelling would release, and hasn't been taken off.", "known_errors": "We found no sound measurement for this sort of guest and host, so these values are unchecked. In tests, a still finer mesh moved solution and binding energies by up to 0.07 eV (6%) in eight cases, harder datasets at 600 eV by up to 0.04 eV (1%) in six, and a self-consistent density moved five solution energies by up to 0.03 eV (1%). Seventeen metals' vacancies were within 3% of a second program's. The fine mesh's own correction can be 0.6 eV (20 to 60%), so the other methods, which borrow it, aren't wholly independent. The cell's size wasn't tested. Relaxation volumes come from the coarse mesh, and were up to 12% off for five interstitials, and probably about 20% for copper's vacancy, though one doubtful test gave 50%.", "doubts": ["In tests with spin in another program, r²SCAN gave this crystal moments, alone or around a vacancy, which are probably an error of that functional. These runs leave them out."], "host": {"name": "VC", "structure": "rock salt", "space_group": "Fm-3m (225)", "r²SCAN lattice constants, Å": [4.147, 4.147, 4.147], "r²SCAN bulk modulus, under a uniform stretch with no relaxation, GPa": 322, "supercell": "128 sites, about 12 Å or more from their images", "formation energy, eV per atom": {"r²SCAN": -0.58, "r²SCAN+rVV10": -0.59, "PBEsol": -0.53, "RPBE": -0.48}, "r²SCAN mean Bader charges, e": {"V": 1.58, "C": -1.58}}, "forms": {"as an interstitial": {"solution energy, eV": {"from H₂ gas": {"static": {"r²SCAN": 1.67, "r²SCAN+rVV10": 1.66, "PBEsol": 1.52, "RPBE": 1.71}, "with zero-point energies": {"r²SCAN": 1.82, "r²SCAN+rVV10": 1.8, "PBEsol": 1.67, "RPBE": 1.86}}}, "agreement": "r²SCAN, r²SCAN+rVV10, PBEsol and RPBE put the static solution energy from H₂ gas from 1.52 to 1.71 eV, a spread of 11% of r²SCAN's value.", "log₁₀ of the solubility in this form": {"under H₂": {"100 °C": {"r²SCAN": -26.8, "r²SCAN+rVV10": -26.6, "PBEsol": -24.8, "RPBE": -27.4}, "400 °C": {"r²SCAN": -16.2, "r²SCAN+rVV10": -16.1, "PBEsol": -15.1, "RPBE": -16.5}, "800 °C": {"r²SCAN": -11.3, "r²SCAN+rVV10": -11.3, "PBEsol": -10.6, "RPBE": -11.5}}}, "r²SCAN's lowest form": {"form": "The guest lies 1.07 Å from the nearest site, which is one of C.", "guest's nearest atoms' distances, Å": {"C": [1.13]}, "guest's Bader charge, e": -0.11, "guest's Bader volume, Å³": 2.3, "quanta of the guest's vibrations, meV": [138, 138, 292], "relaxation volume, Å³": 3.4, "strain energy of the fixed cell, eV": 0.01, "atoms around the guest (x y z from it, Å)": "C -0.65 0.65 -0.65; V -0.66 -1.60 -0.66; V -0.66 0.66 1.60; V 1.60 0.66 -0.66; C 1.46 0.62 1.46; C 1.46 -1.46 -0.62; C -0.62 -1.46 1.46; V 1.47 -1.47 1.47; V -2.74 0.62 -0.62; V -0.62 0.62 -2.74; V -0.62 2.74 -0.62; C -0.62 2.70 1.46; C -0.62 -1.46 -2.70; C 1.46 2.70 -0.62; C 1.46 0.62 -2.70; C -2.70 -1.46 -0.62; C -2.70 0.62 1.46; V 1.45 2.69 1.45; V 1.45 -1.45 -2.69; V -2.69 -1.45 1.45"}}, "at the C vacancy": {"lone vacancy's formation energy, eV": {"r²SCAN": -0.55, "r²SCAN+rVV10": -0.45, "PBEsol": -0.58, "RPBE": -0.76}, "solution energy, with the making of the vacancy, eV": {"from H₂ gas": {"static": {"r²SCAN": -0.66, "r²SCAN+rVV10": -0.63, "PBEsol": -0.85, "RPBE": -0.66}, "with zero-point energies": {"r²SCAN": -0.66, "r²SCAN+rVV10": -0.63, "PBEsol": -0.85, "RPBE": -0.66}}}, "binding energy, eV": {"static": {"r²SCAN": 1.78, "r²SCAN+rVV10": 1.84, "PBEsol": 1.79, "RPBE": 1.62}, "with zero-point energies": {"r²SCAN": 1.93, "r²SCAN+rVV10": 1.98, "PBEsol": 1.94, "RPBE": 1.77}}, "agreement": "r²SCAN, r²SCAN+rVV10, PBEsol and RPBE put the static binding energy from 1.62 to 1.84 eV, a spread of 12% of r²SCAN's value.", "log₁₀ of the vacancies per host atom that would trap half of the guests": {"100 °C": {"r²SCAN": -25.5, "r²SCAN+rVV10": -26.3, "PBEsol": -25.7, "RPBE": -23.4}, "400 °C": {"r²SCAN": -14.1, "r²SCAN+rVV10": -14.5, "PBEsol": -14.2, "RPBE": -12.9}, "800 °C": {"r²SCAN": -8.8, "r²SCAN+rVV10": -9.1, "PBEsol": -8.9, "RPBE": -8.1}}, "in r²SCAN": {"form": "The guest is on a site of C, 0.0 Å from its centre.", "guest's nearest atoms' distances, Å": {"V": [2.19, 2.19, 2.19, 2.19, 2.19, 2.19]}, "guest's Bader charge, e": -0.62, "guest's Bader volume, Å³": 6.2, "quanta of the guest's vibrations, meV": [90, 90, 90], "relaxation volume, Å³": -0.2, "strain energy of the fixed cell, eV": 0.0, "atoms around the guest (x y z from it, Å)": "V -2.19 0.00 0.00; V 0.00 -2.19 0.00; V 0.00 0.00 2.19; V 0.00 0.00 -2.19; V 0.00 2.19 0.00; V 2.19 0.00 0.00; C 0.00 2.06 2.06; C 0.00 -2.06 -2.06; C 2.06 0.00 2.06; C 2.06 -2.06 0.00; C -2.06 0.00 -2.06; C -2.06 2.06 0.00; C 2.06 2.06 0.00; C 2.06 0.00 -2.06; C 0.00 2.06 -2.06; C -2.06 -2.06 0.00; C -2.06 0.00 2.06; C 0.00 -2.06 2.06"}}, "at the V vacancy": {"lone vacancy's formation energy, eV": {"r²SCAN": 4.51, "r²SCAN+rVV10": 4.73, "PBEsol": 4.19, "RPBE": 3.62}, "solution energy, with the making of the vacancy, eV": {"from H₂ gas": {"static": {"r²SCAN": 4.1, "r²SCAN+rVV10": 4.26, "PBEsol": 3.65, "RPBE": 3.46}, "with zero-point energies": {"r²SCAN": 4.12, "r²SCAN+rVV10": 4.27, "PBEsol": 3.67, "RPBE": 3.47}}}, "binding energy, eV": {"static": {"r²SCAN": 2.07, "r²SCAN+rVV10": 2.13, "PBEsol": 2.05, "RPBE": 1.88}, "with zero-point energies": {"r²SCAN": 2.2, "r²SCAN+rVV10": 2.26, "PBEsol": 2.19, "RPBE": 2.01}}, "agreement": "r²SCAN, r²SCAN+rVV10, PBEsol and RPBE put the static binding energy from 1.88 to 2.13 eV, a spread of 12% of r²SCAN's value.", "log₁₀ of the vacancies per host atom that would trap half of the guests": {"100 °C": {"r²SCAN": -29.2, "r²SCAN+rVV10": -30.0, "PBEsol": -29.0, "RPBE": -26.6}, "400 °C": {"r²SCAN": -16.1, "r²SCAN+rVV10": -16.5, "PBEsol": -16.0, "RPBE": -14.6}, "800 °C": {"r²SCAN": -10.1, "r²SCAN+rVV10": -10.3, "PBEsol": -10.0, "RPBE": -9.2}}, "the lone vacancy, in r²SCAN": "Its lowest form found isn't the plain one. Sites with no atom of their own within 0.7 Å: V (0.0 Å from the emptied site), C (2.1 Å from the emptied site), C (2.1 Å from the emptied site). An atom of C (0.8 Å from the emptied site) lies off the sites, or shares one. An atom of C (0.8 Å from the emptied site) lies off the sites, or shares one.", "in r²SCAN": {"form": "The guest is on a site of C, 0.18 Å from its centre. Sites with no atom of their own within 0.7 Å: V (2.3 Å from the guest), C (4.3 Å from the guest). An atom of C (2.8 Å from the guest) lies off the sites, or shares one. An atom of C (2.8 Å from the guest) lies off the sites, or shares one.", "guest's nearest atoms' distances, Å": {"V": [2.01, 2.2, 2.2, 2.2, 2.2]}, "guest's Bader charge, e": -0.58, "guest's Bader volume, Å³": 6.4, "quanta of the guest's vibrations, meV": [85, 87, 131], "relaxation volume, Å³": -0.3, "strain energy of the fixed cell, eV": 0.0, "atoms around the guest (x y z from it, Å)": "V 0.00 0.00 -2.01; V 0.00 -2.20 0.15; V -2.20 0.00 0.15; V 2.20 0.00 0.15; V 0.00 2.20 0.15; C 0.52 0.52 2.65; C -0.52 -0.52 2.65; C -2.07 0.00 -1.89; C 0.00 -2.07 -1.89; C 0.00 2.07 -1.89; C 2.07 0.00 -1.89; C 2.05 -2.05 0.18; C -2.05 2.05 0.18; C 2.06 2.06 0.18; C -2.06 -2.06 0.18; C 1.87 0.04 2.26; C 0.04 1.87 2.26; C -0.04 -1.87 2.26; C -1.87 -0.04 2.26; V -2.04 -2.04 -1.88; V 2.04 -2.04 -1.88; V -2.04 2.04 -1.88"}}}, "run_times": ["a perfect crystal, relaxed in r²SCAN in VASP, 4 runs (1 to 2 atoms): 64 to 152 s each on 32 vCPUs (AMD EPYC, Intel Xeon).", "a perfect crystal, relaxed in PBEsol in VASP, 3 runs (1 to 2 atoms): 40 to 49 s each on 32 vCPUs (AMD EPYC).", "a perfect crystal, relaxed in RPBE in VASP, 3 runs (1 to 2 atoms): 35 to 57 s each on 32 vCPUs (AMD EPYC, Intel Xeon).", "a perfect crystal, relaxed in r²SCAN+rVV10 in VASP, 3 runs (1 to 2 atoms): 68 to 111 s each on 32 vCPUs (AMD EPYC).", "a reference gas, relaxed in r²SCAN in VASP, with its vibrations (2 atoms): 197 s on 16 vCPUs (AMD EPYC).", "a reference gas, relaxed in PBEsol in VASP, with its vibrations (2 atoms): 195 s on 16 vCPUs (AMD EPYC).", "a reference gas, relaxed in RPBE in VASP, with its vibrations (2 atoms): 90 s on 16 vCPUs (AMD EPYC).", "a reference gas, relaxed in r²SCAN+rVV10 in VASP, with its vibrations (2 atoms): 550 s on 16 vCPUs (AMD EPYC).", "single points in r²SCAN and r²SCAN+rVV10 in VASP, with Bader charges by critic2, and r²SCAN's levels on the fine mesh, 8 runs (127 to 129 atoms): 2,860 to 7,625 s each on 32 vCPUs (AMD EPYC, Intel Xeon).", "a PBEsol single point in VASP, on the coarse mesh, 8 runs (127 to 129 atoms): 873 to 1,510 s each on 16 vCPUs (AMD EPYC, Intel Xeon).", "a RPBE single point in VASP, on the coarse mesh, 8 runs (127 to 129 atoms): 1,050 to 1,907 s each on 16 vCPUs (AMD EPYC, Intel Xeon).", "a search for forms and paths with the learned potential PET-OMat-S 1.0, which only proposes structures (129 atoms): 1,648 s on 8 vCPUs (AMD EPYC).", "a search for forms and paths with the learned potential PET-MAD-S 1.6, which only proposes structures (129 atoms): 1,329 s on 8 vCPUs (AMD EPYC).", "the choice of the next runs, with any further paths from the learned potential PET-OMat-S 1.0, 3 runs: 2 to 3 s each on 4 vCPUs (AMD EPYC, Intel Xeon).", "a r²SCAN single point in VASP, to screen a proposed structure, 22 runs (127 to 129 atoms): 915 to 1,564 s each on 16 vCPUs (AMD EPYC, Intel Xeon).", "a r²SCAN relaxation in VASP, with the guest's force constants, 4 runs (128 to 129 atoms): 2,839 to 4,490 s each on 32 vCPUs (AMD EPYC, Intel Xeon).", "a r²SCAN search for a saddle in VASP, with the guest's force constants and a descent to its ends, 2 runs (129 atoms): 4,882 to 6,016 s each on 32 vCPUs (AMD EPYC).", "PBEsol single points in VASP, with and without spin, 4 runs (128 to 129 atoms): 2,423 to 2,928 s each on 16 vCPUs (AMD EPYC).", "a search for single sites' forms with the learned potential PET-MAD-S 1.6, which only proposes structures, 2 runs (127 atoms): 349 to 352 s each on 4 vCPUs (Intel Xeon).", "a search for single sites' forms with the learned potential PET-OMat-S 1.0, which only proposes structures, 2 runs (127 atoms): 249 to 253 s each on 4 vCPUs (Intel Xeon).", "a r²SCAN relaxation in VASP, 5 runs (127 atoms): 1,426 to 2,489 s each on 32 vCPUs (AMD EPYC, Intel Xeon).", "a search for the guest's forms at a vacancy with the learned potential PET-OMat-S 1.0, which only proposes structures, 4 runs (128 atoms): 116 to 210 s each on 8 vCPUs (AMD EPYC, Intel Xeon).", "a search for the guest's forms at a vacancy with the learned potential PET-MAD-S 1.6, which only proposes structures, 2 runs (128 atoms): 135 to 256 s each on 8 vCPUs (AMD EPYC, Intel Xeon)."]}